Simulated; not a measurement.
{"formula": "Y2OSe2", "space_group": "Pnma", "property": "band gap", "method": {"name": "HSE06, without phonons or spin–orbit coupling, but for the values that name the coupling", "program": "dft", "known_error": "In our tests on 150 semiconductors to which it gave 1 to 4 eV, HSE06 missed the measured gap by 0.3 eV on average, and was up to about 1 eV too narrow in ionic ones."}, "notes": ["In our tests on 16 gaps under 4 eV, HSE06 with the coupling was 0.2 eV narrower than measured on average, and it can be 1 eV narrower in an ionic crystal."], "values": {"band_gap_eV": 2.66, "gap_type": "direct", "valence_top_at": "Γ", "conduction_bottom_at": "Γ", "least_direct_gap_eV": 2.66, "band_gap_with_spin_orbit_eV": 2.6}, "structure": {"cell": {"a": 16.098, "b": 3.911, "c": 6.992}, "sites": [["Y", "4c", 0.0381, 0.25, 0.1963], ["Y", "4c", 0.1593, 0.25, 0.759], ["O", "4c", 0.0301, 0.25, 0.8729], ["Se", "4c", 0.318, 0.25, 0.5512], ["Se", "4c", 0.402, 0.25, 0.0108]], "relaxed_in": "r²SCAN", "starting_structure": "a guess, made by putting other elements into another crystal's structure, and relaxing or resizing it with learned potentials"}, "ground_state": {"method": "r²SCAN", "program": "dft", "energy_above_hull_meV_per_atom": 13, "band_gap_eV": 2.19, "magnetic_order": "none"}, "notes_on_the_results": {"notes": ["The gap with spin–orbit coupling is HSE06's, less the 0.06 eV that the coupling takes from the gap in r²SCAN on this structure.", "The remaining notes are on the crystal's structure and ground state.", "An estimate puts this formula's other structure higher. It rests on a stored DFT result in the DFT code's r²SCAN+rVV10, shifted by a fit to the scale of the DFT code's r²SCAN. Only the shift depends on a structure that a learned potential relaxed."]}, "run_times": {"this_property": ["HSE06 single point with band energies (20 atoms, 24 k-points, bands at 2 k-points): 46 s on 16 vCPUs (AMD EPYC).", "r²SCAN+SOC single point with band energies (20 atoms, 24 k-points, with a search for the band edges over many further k-points): 25 s on 16 vCPUs (AMD EPYC).", "Together these used 19 vCPU-minutes.", "Of these, the runs added for a study of the band edges with spin–orbit coupling (methods run: r²SCAN+SOC) used 6.7 vCPU-minutes.", "A calculation may also rest on runs that weren't added for it."]}}